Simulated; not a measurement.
{"formula": "Y3PtSi3", "space_group": "Imm2", "property": "Bader charges", "method": {"name": "r²SCAN, with Bader's analysis of the density", "program": "our DFT code", "known_error": "In our tests on over 100 crystals, our DFT code's and VASP's mean charges of an element differed by 0.01 e in the median, and by about 0.3 e at most, in perchlorates, where our DFT code's match a calculation with all the electrons."}, "notes": ["Sites are numbered by element in the order of the structure's list, and are given only where an element's atoms differ by 0.05 e or more.", "A Bader charge is not an oxidation state: in a salt it's usually smaller, and in an alloy it also counts how the atoms share the space.", "Our own script averages the atoms' charges, and gives any maximum of the density on a bond between two like atoms of a non-metal or metalloid to those atoms.", "Electrons between the atoms, as in an electride, count as an atom's unless the density has a maximum there.", "The values leave out spin–orbit coupling."], "caution": "The crystal's structure or ground state is in some doubt; see the notes after the results.", "structure": {"cell": {"a": 3.952, "b": 4.205, "c": 17.89}, "sites": [["Y", "2a", 0, 0, 0], ["Y", "2a", 0, 0, 0.3686], ["Y", "2b", 0, 0.5, 0.6844], ["Pt", "2b", 0, 0.5, 0.1188], ["Si", "2a", 0, 0, 0.5381], ["Si", "2a", 0, 0, 0.8305], ["Si", "2b", 0, 0.5, 0.2491]], "relaxed_in": "r²SCAN", "starting_structure": "a guess, made by putting other elements into a known structure and scaling its cell"}, "values": {"mean_charges_e": {"Y": 1.65, "Pt": -2.13, "Si": -0.94}, "charges_of_unlike_sites_e": {"Y1": 1.63, "Y2": 1.53, "Y3": 1.79, "Si1": -0.92, "Si2": -1.38, "Si3": -0.52}, "mean_basin_volumes_Å3": {"Y": 16.3, "Pt": 27.6, "Si": 24.1}}, "ground_state": {"method": "r²SCAN", "program": "our DFT code", "energy_above_hull_meV_per_atom": 54, "magnetic_order": "ferromagnetic", "kind_of_order_is_decided_in_this_method": false}, "notes_on_the_results": {"notes": ["The remaining notes are on the crystal's structure and ground state.", "Another structure of this formula, one built by analogy with a form of Sc₃PtSi₃, in space group Pnma, lies 39 meV per atom below the crystal.", "The magnetic order is undecided, since the lowest states are too close to rank with confidence. DFT often gives a metal weak moments that the real one lacks, so this one's may not be real."]}, "run_times": {"this_property": ["Our DFT code, r²SCAN single point with Bader charges (7 atoms, 640 k-points, spin-polarised): 46 s on 16 vCPUs (Intel Xeon)."]}}